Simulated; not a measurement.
{"reaction": "NbBr5 + SiF2 → Nb(SiBrF2)Br4", "what": "Insertion in the gas: SiF2 inserts into the Nb–Br bond.", "about": "One reaction of two uncharged molecules in the gas. The first is a precursor for atomic layer or chemical vapour deposition, a fragment of one or the product of its earlier exchanges, and the other a co-reactant, etchant, by-product or radical that it may meet. Such reactions run where doses overlap, and are only analogues of those on a surface. The reaction was listed by rule, so the same pair may react faster in another way, and its molecules may never have been made. Each is taken as a monomer, though some, such as BH3 and many of Al's, dimerise. Formulas show which atoms are joined, and no multiple bonds.", "method": {"program": "PySCF 2.15.1, in Gaussian basis sets with density fitting. Elements beyond Kr have scalar-relativistic core potentials, and lighter ones no relativity.", "search": "The learned potential OrbMol-v2 searched each molecule's shapes, conformers and spins. It sought the path from random guesses with the bonds half made, and by drawing the free molecules together, and followed each saddle down on both sides. Isomers of one complex are taken to interconvert freely.", "structures": "The lowest few forms of each molecule and the lowest path's saddles were relaxed in ωB97X-D3(BJ), in def2-TZVP with def2-SVP on C and H. So were that path's intermediates, and the reactants' complex and the deepest one where the potential binds them by over 34 kJ/mol, in one whole spin. That functional also gave the harmonic vibrations (by finite differences), the dipoles, the Mayer bond orders and the Hirshfeld charges, whose free atoms are spherical, spin-restricted Hartree–Fock ones.", "energies": "Single points on those structures in def2-TZVPD, with no counterpoise correction. ωB97M-V is the main method, and each molecule has the spin that is lowest in it. Open shells are unrestricted, and so is a singlet saddle, pair's complex or molecule with a partly filled d shell, where ωB97X-D3(BJ) finds that lower. Those states were tested for stability only in that functional, from which the others start. The d⁰ molecules of Cr, Ru and Os were tested too, unless a doubt says otherwise, but are taken as open shells only where all four functionals prefer that by 8 kJ/mol or more, since exact exchange favours it. Other singlet molecules are restricted and untested. r²SCAN has no exact exchange, and usually puts barriers too low. Spin–orbit coupling is left out, but for the levels of free O, OH and halogen atoms, which are from separate first-order PBE0 runs in our DFT code.", "thermal_terms": "Ideal gases at 1 bar, of rigid rotors with unscaled harmonic vibrations, each in one conformer. The entropy of modes under about 100 cm⁻¹ is damped by Grimme's formula. All the methods share these terms.", "rates": "Transition-state theory from the free reactants over each saddle, with Eckart's tunnelling. That is in series with their meeting, as hard spheres 5 Å across, and with the products' parting, by detailed balance with such a meeting (or for a single product, with its falling apart at kT/h). They're forward rates, in the limit of high pressure, with any complex in a steady state. An error of 10 kJ/mol changes one eightfold at 300 °C. The shared entropies' error can be tenfold too, and isn't in the spread."}, "known_errors": ["Against measurements on small molecules, ωB97M-V missed three of our five marks. Its reaction enthalpies are off by 7 kJ/mol on average (8%) in 27 cases with no transition metal, which passed, and by 20 (24%) in 14 with one, which missed. Its 16 rates of abstraction are off threefold on average, which passed. Its 12 other rates are off twentyfold, and their changes between like cases by 106%, which missed. The worst are its only two of transition metals: Ti(NMe2)4 with NH3 is ten million times too slow, for no known reason, and Fe(CO)4 with H2, which changes spin, 20,000 times too fast. Its 20 activation energies are off by 7 kJ/mol (42%), which missed. In that order CCSD(T), which lacks that Ti case, is off by 6%, 16%, elevenfold, eightfold and 21%. Four more cases have no calculated rate. Nearly all the rates are of silanes and germanes, and none is of Mo, W, Ru, Rh or Ir, nor of an exchange between centres, a silylation, an addition to an oxo or a transfer of O.", "In 47 random cases with a rate, most of them small, a separate search from other random starts gave one over ten times higher in 1 (2%), by 300,000 times, and over ten times lower in 2.", "DFT refines only the potential's lowest saddle for a stage, unless that fails. "], "molecules": {"NbBr5": {"spin": "singlet", "reacting_bonds": ["Nb–Br 2.45 Å, order 1.16"], "charges_e": ["Nb +0.61"], "dipole_D": 0.01, "symmetry_number": 6}, "SiF2": {"spin": "singlet", "dipole_D": 1.09, "symmetry_number": 2}, "Nb(SiBrF2)Br4": {"spin": "singlet", "reacting_bonds": ["Nb–Si 2.54 Å, order 0.94", "Si–Br 2.23 Å, order 1.05"], "charges_e": ["Nb +0.50", "Si +0.30"], "dipole_D": 1.08, "symmetry_number": 1}}, "the_parted_bond_in_the_product": "Nb–Br 3.14 Å, order 0.30", "reaction_enthalpy_at_298_K_kJ_mol": {"ωB97M-V": -131.4, "PW6B95-D3(BJ)": -137.2, "PBE0-D3(BJ)": -146.2, "r²SCAN-D4": -141.5, "range": "14.8 kJ/mol, 11% of their mean size", "signs": "agree"}, "of_which_zero_point_kJ_mol": 7.9, "reaction_entropy_at_298_K_J_mol_K": -171.0, "ωB97M-V_reaction_free_energy_at_1_bar_kJ_mol": {"100 °C": -66.8, "200 °C": -48.8, "300 °C": -30.9, "400 °C": -13.0}, "paths": [{"whole_spin": "singlet", "tries": 64, "path": "The lowest found. A lower one may exist.", "stages": [{"no_barrier": "On the potential the free reactants can fall together into the product with no barrier. ωB97X-D3(BJ) single points at 23 places on that approach, from +6 to -179 kJ/mol over those molecules in their lowest spins, show none over 4 kJ/mol, though one between two of them wouldn't show, and that functional and basis tend to bind more than ωB97M-V does."}], "lowest_complexes_found": [{"what": "the reactants' complex", "enthalpy_over_the_free_reactants_at_298_K_kJ_mol": {"ωB97M-V": -35.4, "PW6B95-D3(BJ)": -40.5, "PBE0-D3(BJ)": -35.9, "r²SCAN-D4": -38.9, "range": "5.1 kJ/mol, 14% of their mean size", "signs": "agree"}, "entropy_at_298_K_J_mol_K": -157.5, "parting": ["Nb–Br 2.61 Å, order 0.79"], "forming": ["Nb–Si 3.42 Å, order 0.06", "Si–Br 2.65 Å, order 0.46"], "other_bonds_between_the_two": ["Nb–F 2.24 Å, order 0.27"], "charge_on_the_first_reactants_atoms_e": 0.09}]}], "rates": {"no_saddle": "The methods enter only by the reaction's free energy, so their agreement says nothing of the rate's error.", "°C": [100, 200, 300, 400], "log10_rate_constant_cm3_per_molecule_and_s": {"hard spheres": [-9.5, -9.5, -9.4, -9.4]}, "ωB97M-V_log10_chance_per_collision": [0.0, 0.0, 0.0, 0.0], "ωB97M-V_limited_at_300_°C_by": "the reactants' meeting, so this is only a ceiling, and the need to line up can make the real rate far lower"}, "doubts": ["A single product has to lose its energy in collisions, so at a reactor's low pressure the rate can be far lower, or the product may fall apart in another way."], "notes_on_the_results": {"doubts": ["In the product an atom bridges the metal and a Si (Si–Br 2.23 Å, order 1.05), which its formula doesn't show."]}, "run_times": ["search over shapes, conformers and spins, with the learned potential OrbMol-v2, 3 runs (3 to 9 atoms): 10 to 39 s each on 4 vCPUs (AMD EPYC).", "ωB97X-D3(BJ) relaxations and vibrations, and single points in four functionals, in PySCF (6 atoms): 955 s on 8 vCPUs (AMD EPYC).", "ωB97X-D3(BJ) relaxations and vibrations, and single points in four functionals, in PySCF (3 atoms): 40 s on 4 vCPUs (AMD EPYC).", "ωB97X-D3(BJ) relaxations and vibrations, and single points in four functionals, in PySCF (9 atoms): 2,457 s on 16 vCPUs (Intel Xeon).", "search for a reaction's path, with the learned potential OrbMol-v2 (9 atoms): 186 s on 16 vCPUs (AMD EPYC).", "ωB97X-D3(BJ) single points along a path, in PySCF (9 atoms): 1,426 s on 16 vCPUs (AMD EPYC).", "ωB97X-D3(BJ) relaxation of a complex, its vibrations, and single points in four functionals, in PySCF (9 atoms): 2,457 s on 16 vCPUs (AMD EPYC)."]}